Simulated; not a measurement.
{"series": "Thermal ALD on C49-TiSi₂(021) with SiH4 and then H2", "what_changes": "the metal's precursor", "about": "These values are gathered from the members' own records, and the series may have further members that aren't given here. A pair of members is compared in the methods that have both. The methods disagree on it if two put it in opposite orders, each by more than any stated margin, and it's otherwise too close to tell if one is within that margin. Signs are counted likewise. A percentage is null where the mean size is within the margin. Agreement between methods doesn't show that they're right.", "quantities": [{"quantity": "the lowest temperature at which the film grows, limited or not, in K", "methods_and_checks": ["Our own mean-field simulations of thermal ALD on one face of the film, every 25 °C from 50 to 650 °C, with rate constants from plane-wave DFT: rev-vdW-DF2's structures and vibrations, and each functional's single points. The model has only the film's own surface and buries free carbon only where a quantity says so, so it can miss the decomposition that ends a real window. It assumes that by-products never return, so that an uphill cycle can run, that a dose of Si or B limits itself, and that just one layer of a compound film can react in a cycle, and mixes freely. It also assumes that H and a co-reactant's own species don't crowd the precursor's, though in DFT's layers they do. Many windows rest on that, so a note gives rev-vdW-DF2's value with shared crowding where it differs. Each cycle has its own list of steps, whose choice can change a carbon-bearing precursor's growth hundreds of times, and decide whether there is any. A full layer can jam, since a step's products need their whole size in it, which can give a false lack of growth. Growth counts as the film's where it's near its composition, the precursor doesn't go on depositing with its residues, and no one foreign solid stays favoured, with over one atom a nm² of its foreign elements on the face, through all the doses (in unlimited growth, the precursor's) of the last cycle, or of most of the last ones where they swing. One usually is after some dose, so a real film may be impure. Growth doesn't count as self-limited where a longer dose of the precursor, or of a co-reactant with Al or Zn, was found to raise the deposit steeply, to several layers. All four functionals put every checked deposition from a halide, a carbonyl or RuO4 too far uphill, by about half of its enthalpy's mean size, so a lack of growth, or etching, may be false even where they agree. This model missed our pass mark against published processes (70% of each outcome right, and temperatures within 50 K, better than guessing their median and 75% in order). So did an earlier version, whose cases guided its changes. It ran at its own doses, on flat faces, and is fitted to no case, but wasn't built blind to any. Growth counted, self-limited or not, at any temperature that the paper tried, unless one foreign solid stayed favoured. The figures are rev-vdW-DF2's. Its new cases are too few for a pass. Of 6 processes that grew the metal, it grew it in 3, but all of those are just old cases with one more dose. In 6 that grew an oxide or a nitride, it grew no metal, but nothing else either. For 7 precursors, its temperatures of decomposition were a mean 219 K from the published ones (42% of the absolute temperature; +162 K with its sign), or 120 K (23%; +40 K) if their carbon can become graphite, against 85 K for guessing their median. Many of the published ones are only upper bounds, and one is disputed. On the old cases, which are no test of the changes, it grew the metal in 19 of the 24 that did (RPBE in 4, and rev-vdW-DF2 in 2 if every adsorbate crowds every other), and wrongly in 3 of the 11 that didn't. It was off by 78 K (16%; +58 K) in 18 lowest reported temperatures of growth, against 47 K for guessing, and by 267 K (50%; +255 K) in 8 of decomposition, or 126 K (24%; +37 K) with graphite, against 86 K. Temperatures outside 50 to 650 °C count as those ends, and without graphite 9 of the 15 precursors didn't decompose below 650 °C. Most of the processes that grew the metal burn the ligands of Ru, Rh or Ir, and none confirms the model's growth from a chloride, or of a silicide or an aluminide. The model also missed our pass mark on published processes for Co, Cu, Ni, Pt, W and four nitrides, with no silicide or aluminide among them. They were listed beforehand, but the model was then changed after runs on closely related cycles, and a few weren't calculated. In rev-vdW-DF2 it grew the metal in 13 of 15 that did (7 if every adsorbate crowds every other, and 4 in RPBE), though two of those were only a Cu precursor's own decomposition. The count stayed at 13 until more of nitrogen's steps were added, which made it 14, but that came after these results had been seen, so the gain is no test. It grew the metal in just 2 of 12 more that had been set aside as poorer tests. It grew a conducting nitride in 2 of 10 that did, and only from 450 °C. Of 28 that gave an oxide, another nitride or nothing, it wrongly grew the conductor in 11 (4 with that crowding), and nothing in 14. With O₂ or O₃ as the only co-reactant, all 12 processes of Co, Cu, Ni and W really gave oxides, but it gave the metal in 7. It was off by a mean 122 K (23% of the absolute temperature; +89 K with its sign) in 11 lowest reported temperatures of growth, most of all on the nitrides, against 79 K for guessing their median. In 11 temperatures of decomposition, many only bounds and none on Cu or Ni, it was off by 264 K (51%; +264 K), or 135 K (26%; +84 K) with graphite, against 66 K. Those figures count as 650 °C the 2 that didn't grow below that, and the 7 that didn't decompose (1 with graphite)."], "members": [{"member": "Ti(C6H6)2", "note": "None up to 923 K in rev-vdW-DF2, r²SCAN+rVV10, optB88-vdW and RPBE. The cycles already deposit from 723 K in rev-vdW-DF2 (solid SiC), 698 K in r²SCAN+rVV10 (solid SiC) and 673 K in optB88-vdW (solid SiC), and only the favouring of that solid keeps this from counting. How much of it would form wasn't calculated. Any metal from the precursor by itself grows at this compound face's rates, though it would soon cover the face, so such growth may be false. The precursor's carbon has no sink in the model's main runs, so any that stays shuts the face, and limits the growth by assumption. A lack of deposition by the precursor alone, or a window's upper end, is therefore no sign that it's stable. In the other limit, if its carbon can also become graphite with no barrier, which may be too easy, the precursor alone first goes on depositing at 400 °C in rev-vdW-DF2."}, {"member": "Ti(CH3)2Cp2", "note": "None up to 923 K in rev-vdW-DF2, r²SCAN+rVV10, optB88-vdW and RPBE. The precursor's carbon has no sink in the model's main runs, so any that stays shuts the face, and limits the growth by assumption. A lack of deposition by the precursor alone, or a window's upper end, is therefore no sign that it's stable. In the other limit, if its carbon can also become graphite with no barrier, which may be too easy, the precursor alone first goes on depositing at 500 °C in rev-vdW-DF2."}, {"member": "Ti(CH3)Cl3", "note": "None up to 923 K in rev-vdW-DF2, r²SCAN+rVV10, optB88-vdW and RPBE. The cycles already deposit from 573 K in rev-vdW-DF2 (solid SiC), 773 K in r²SCAN+rVV10 (solid SiC) and 598 K in optB88-vdW (solid SiC), and only the favouring of that solid keeps this from counting. How much of it would form wasn't calculated. The precursor's carbon has no sink in the model's main runs, so any that stays shuts the face, and limits the growth by assumption. A lack of deposition by the precursor alone, or a window's upper end, is therefore no sign that it's stable. In optB88-vdW the equations couldn't be integrated at some temperatures up to 400 °C, which count as giving no growth."}, {"member": "Ti(CH3CH(CH3)O)4", "note": "None up to 923 K in rev-vdW-DF2, r²SCAN+rVV10, optB88-vdW and RPBE. Any metal from the precursor by itself grows at this compound face's rates, though it would soon cover the face, so such growth may be false. The precursor's carbon has no sink in the model's main runs, so any that stays shuts the face, and limits the growth by assumption. A lack of deposition by the precursor alone, or a window's upper end, is therefore no sign that it's stable."}, {"member": "Ti(N(CH3)2)2Cl2", "note": "None up to 923 K in rev-vdW-DF2, r²SCAN+rVV10, optB88-vdW and RPBE. Any metal from the precursor by itself grows at this compound face's rates, though it would soon cover the face, so such growth may be false. The precursor's carbon has no sink in the model's main runs, so any that stays shuts the face, and limits the growth by assumption. A lack of deposition by the precursor alone, or a window's upper end, is therefore no sign that it's stable."}, {"member": "Ti(N(CH3)2)3Cp", "note": "None up to 923 K in rev-vdW-DF2, r²SCAN+rVV10, optB88-vdW and RPBE. The precursor's carbon has no sink in the model's main runs, so any that stays shuts the face, and limits the growth by assumption. A lack of deposition by the precursor alone, or a window's upper end, is therefore no sign that it's stable. In the other limit, if its carbon can also become graphite with no barrier, which may be too easy, the precursor alone first goes on depositing at 575 °C in rev-vdW-DF2."}, {"member": "Ti(N(CH3)2)4", "note": "None up to 923 K in rev-vdW-DF2, r²SCAN+rVV10, optB88-vdW and RPBE. The precursor's carbon has no sink in the model's main runs, so any that stays shuts the face, and limits the growth by assumption. A lack of deposition by the precursor alone, or a window's upper end, is therefore no sign that it's stable. In the other limit, if its carbon can also become graphite with no barrier, which may be too easy, the precursor alone first goes on depositing at 600 °C in rev-vdW-DF2."}, {"member": "TiBr4", "note": "None up to 923 K in RPBE. With shared crowding, 623 K. ", "rev-vdW-DF2": 523.0, "r²SCAN+rVV10": 598.0, "optB88-vdW": 523.0}, {"member": "TiCl4", "note": "None up to 923 K in RPBE. With shared crowding, 648 K. ", "rev-vdW-DF2": 523.0, "r²SCAN+rVV10": 623.0, "optB88-vdW": 523.0}, {"member": "TiCpCl3", "note": "None up to 923 K in rev-vdW-DF2, r²SCAN+rVV10, optB88-vdW and RPBE. The cycles already deposit from 798 K in rev-vdW-DF2 (solid SiC) and 873 K in optB88-vdW (solid SiC), and only the favouring of that solid keeps this from counting. How much of it would form wasn't calculated. The precursor's carbon has no sink in the model's main runs, so any that stays shuts the face, and limits the growth by assumption. A lack of deposition by the precursor alone, or a window's upper end, is therefore no sign that it's stable. In the other limit, if its carbon can also become graphite with no barrier, which may be too easy, the precursor alone first goes on depositing at 475 °C in rev-vdW-DF2."}, {"member": "TiF4", "note": "None up to 923 K in RPBE. With shared crowding, 548 K. TiF3 leaves as fast as its vapour pressure in the model allows at 375 to 450 °C in r²SCAN+rVV10; 325 to 350 °C in optB88-vdW. That rate is an upper bound, and the pressure can be several powers of ten off, so any etching, onset or end of growth there is unsure. In rev-vdW-DF2 at 350 to 400 °C a dose converts or removes nearly all of the main solid in the one layer within reach, so with a deeper reach it might go on.", "rev-vdW-DF2": 473.0, "r²SCAN+rVV10": 473.0, "optB88-vdW": 398.0}, {"member": "TiI4", "note": "With shared crowding, 573 K. ", "rev-vdW-DF2": 498.0, "r²SCAN+rVV10": 573.0, "optB88-vdW": 498.0, "RPBE": 848.0}], "agreement": {"margin": 25.0, "all methods but RPBE": {"on_each_member's_sign": {"agree": 4, "disagree": 0}, "on_each_pair's_order": {"agree": 2, "disagree": 0, "too_close_to_tell": 4}}, "all methods": {"on_each_member's_sign": {"agree": 4, "disagree": 0}, "on_each_pair's_order": {"agree": 2, "disagree": 0, "too_close_to_tell": 4}}, "r²SCAN+rVV10 against rev-vdW-DF2": {"on_each_member's_sign": {"agree": 4, "disagree": 0}, "on_each_pair's_order": {"agree": 2, "disagree": 0, "too_close_to_tell": 4}, "mean_difference": 62.5, "mean_absolute_difference_as_percent_of_the_mean_size": 12.4, "mean_absolute_difference_in_changes_between_members_as_percent_of_their_mean_size": 171.4}, "optB88-vdW against rev-vdW-DF2": {"on_each_member's_sign": {"agree": 4, "disagree": 0}, "on_each_pair's_order": {"agree": 2, "disagree": 0, "too_close_to_tell": 4}, "mean_difference": -18.8, "mean_absolute_difference_as_percent_of_the_mean_size": 3.7, "mean_absolute_difference_in_changes_between_members_as_percent_of_their_mean_size": 128.6}}}, {"quantity": "the lowest temperature at which the precursor by itself goes on depositing its metal, or a carbide, nitride, oxide or phosphide of it, in K", "methods_and_checks": ["Our own mean-field simulations of thermal ALD on one face of the film, every 25 °C from 50 to 650 °C, with rate constants from plane-wave DFT: rev-vdW-DF2's structures and vibrations, and each functional's single points. The model has only the film's own surface and buries free carbon only where a quantity says so, so it can miss the decomposition that ends a real window. It assumes that by-products never return, so that an uphill cycle can run, that a dose of Si or B limits itself, and that just one layer of a compound film can react in a cycle, and mixes freely. It also assumes that H and a co-reactant's own species don't crowd the precursor's, though in DFT's layers they do. Many windows rest on that, so a note gives rev-vdW-DF2's value with shared crowding where it differs. Each cycle has its own list of steps, whose choice can change a carbon-bearing precursor's growth hundreds of times, and decide whether there is any. A full layer can jam, since a step's products need their whole size in it, which can give a false lack of growth. Growth counts as the film's where it's near its composition, the precursor doesn't go on depositing with its residues, and no one foreign solid stays favoured, with over one atom a nm² of its foreign elements on the face, through all the doses (in unlimited growth, the precursor's) of the last cycle, or of most of the last ones where they swing. One usually is after some dose, so a real film may be impure. Growth doesn't count as self-limited where a longer dose of the precursor, or of a co-reactant with Al or Zn, was found to raise the deposit steeply, to several layers. All four functionals put every checked deposition from a halide, a carbonyl or RuO4 too far uphill, by about half of its enthalpy's mean size, so a lack of growth, or etching, may be false even where they agree. This model missed our pass mark against published processes (70% of each outcome right, and temperatures within 50 K, better than guessing their median and 75% in order). So did an earlier version, whose cases guided its changes. It ran at its own doses, on flat faces, and is fitted to no case, but wasn't built blind to any. Growth counted, self-limited or not, at any temperature that the paper tried, unless one foreign solid stayed favoured. The figures are rev-vdW-DF2's. Its new cases are too few for a pass. Of 6 processes that grew the metal, it grew it in 3, but all of those are just old cases with one more dose. In 6 that grew an oxide or a nitride, it grew no metal, but nothing else either. For 7 precursors, its temperatures of decomposition were a mean 219 K from the published ones (42% of the absolute temperature; +162 K with its sign), or 120 K (23%; +40 K) if their carbon can become graphite, against 85 K for guessing their median. Many of the published ones are only upper bounds, and one is disputed. On the old cases, which are no test of the changes, it grew the metal in 19 of the 24 that did (RPBE in 4, and rev-vdW-DF2 in 2 if every adsorbate crowds every other), and wrongly in 3 of the 11 that didn't. It was off by 78 K (16%; +58 K) in 18 lowest reported temperatures of growth, against 47 K for guessing, and by 267 K (50%; +255 K) in 8 of decomposition, or 126 K (24%; +37 K) with graphite, against 86 K. Temperatures outside 50 to 650 °C count as those ends, and without graphite 9 of the 15 precursors didn't decompose below 650 °C. Most of the processes that grew the metal burn the ligands of Ru, Rh or Ir, and none confirms the model's growth from a chloride, or of a silicide or an aluminide. The model also missed our pass mark on published processes for Co, Cu, Ni, Pt, W and four nitrides, with no silicide or aluminide among them. They were listed beforehand, but the model was then changed after runs on closely related cycles, and a few weren't calculated. In rev-vdW-DF2 it grew the metal in 13 of 15 that did (7 if every adsorbate crowds every other, and 4 in RPBE), though two of those were only a Cu precursor's own decomposition. The count stayed at 13 until more of nitrogen's steps were added, which made it 14, but that came after these results had been seen, so the gain is no test. It grew the metal in just 2 of 12 more that had been set aside as poorer tests. It grew a conducting nitride in 2 of 10 that did, and only from 450 °C. Of 28 that gave an oxide, another nitride or nothing, it wrongly grew the conductor in 11 (4 with that crowding), and nothing in 14. With O₂ or O₃ as the only co-reactant, all 12 processes of Co, Cu, Ni and W really gave oxides, but it gave the metal in 7. It was off by a mean 122 K (23% of the absolute temperature; +89 K with its sign) in 11 lowest reported temperatures of growth, most of all on the nitrides, against 79 K for guessing their median. In 11 temperatures of decomposition, many only bounds and none on Cu or Ni, it was off by 264 K (51%; +264 K), or 135 K (26%; +84 K) with graphite, against 66 K. Those figures count as 650 °C the 2 that didn't grow below that, and the 7 that didn't decompose (1 with graphite)."], "members": [{"member": "Ti(C6H6)2", "note": "No temperature can be given in r²SCAN+rVV10 and RPBE. With shared crowding, 823 K. Any metal from the precursor by itself grows at this compound face's rates, though it would soon cover the face, so such growth may be false. The precursor's carbon has no sink in the model's main runs, so any that stays shuts the face, and limits the growth by assumption. A lack of deposition by the precursor alone, or a window's upper end, is therefore no sign that it's stable. In the other limit, if its carbon can also become graphite with no barrier, which may be too easy, the precursor alone first goes on depositing at 400 °C in rev-vdW-DF2.", "rev-vdW-DF2": 898.0, "optB88-vdW": 798.0}, {"member": "Ti(CH3)2Cp2", "note": "No temperature can be given in rev-vdW-DF2, r²SCAN+rVV10, optB88-vdW and RPBE. The precursor's carbon has no sink in the model's main runs, so any that stays shuts the face, and limits the growth by assumption. A lack of deposition by the precursor alone, or a window's upper end, is therefore no sign that it's stable. In the other limit, if its carbon can also become graphite with no barrier, which may be too easy, the precursor alone first goes on depositing at 500 °C in rev-vdW-DF2."}, {"member": "Ti(CH3)Cl3", "note": "No temperature can be given in rev-vdW-DF2, r²SCAN+rVV10, optB88-vdW and RPBE. With shared crowding, 598 K. The precursor's carbon has no sink in the model's main runs, so any that stays shuts the face, and limits the growth by assumption. A lack of deposition by the precursor alone, or a window's upper end, is therefore no sign that it's stable. In optB88-vdW the equations couldn't be integrated at some temperatures up to 400 °C, which count as giving no growth."}, {"member": "Ti(CH3CH(CH3)O)4", "note": "No temperature can be given in RPBE. With shared crowding, 648 K. Any metal from the precursor by itself grows at this compound face's rates, though it would soon cover the face, so such growth may be false. The precursor's carbon has no sink in the model's main runs, so any that stays shuts the face, and limits the growth by assumption. A lack of deposition by the precursor alone, or a window's upper end, is therefore no sign that it's stable.", "rev-vdW-DF2": 598.0, "r²SCAN+rVV10": 648.0, "optB88-vdW": 698.0}, {"member": "Ti(N(CH3)2)2Cl2", "note": "No temperature can be given in RPBE. With shared crowding, 798 K. Any metal from the precursor by itself grows at this compound face's rates, though it would soon cover the face, so such growth may be false. The precursor's carbon has no sink in the model's main runs, so any that stays shuts the face, and limits the growth by assumption. A lack of deposition by the precursor alone, or a window's upper end, is therefore no sign that it's stable.", "rev-vdW-DF2": 548.0, "r²SCAN+rVV10": 598.0, "optB88-vdW": 548.0}, {"member": "Ti(N(CH3)2)3Cp", "note": "No temperature can be given in rev-vdW-DF2, r²SCAN+rVV10, optB88-vdW and RPBE. The precursor's carbon has no sink in the model's main runs, so any that stays shuts the face, and limits the growth by assumption. A lack of deposition by the precursor alone, or a window's upper end, is therefore no sign that it's stable. In the other limit, if its carbon can also become graphite with no barrier, which may be too easy, the precursor alone first goes on depositing at 575 °C in rev-vdW-DF2."}, {"member": "Ti(N(CH3)2)4", "note": "No temperature can be given in rev-vdW-DF2, r²SCAN+rVV10, optB88-vdW and RPBE. The precursor's carbon has no sink in the model's main runs, so any that stays shuts the face, and limits the growth by assumption. A lack of deposition by the precursor alone, or a window's upper end, is therefore no sign that it's stable. In the other limit, if its carbon can also become graphite with no barrier, which may be too easy, the precursor alone first goes on depositing at 600 °C in rev-vdW-DF2."}, {"member": "TiBr4", "note": "None up to 923 K in rev-vdW-DF2, r²SCAN+rVV10, optB88-vdW and RPBE."}, {"member": "TiCl4", "note": "None up to 923 K in rev-vdW-DF2, r²SCAN+rVV10, optB88-vdW and RPBE."}, {"member": "TiCpCl3", "note": "No temperature can be given in rev-vdW-DF2, r²SCAN+rVV10, optB88-vdW and RPBE. The precursor's carbon has no sink in the model's main runs, so any that stays shuts the face, and limits the growth by assumption. A lack of deposition by the precursor alone, or a window's upper end, is therefore no sign that it's stable. In the other limit, if its carbon can also become graphite with no barrier, which may be too easy, the precursor alone first goes on depositing at 475 °C in rev-vdW-DF2."}, {"member": "TiF4", "note": "None up to 923 K in rev-vdW-DF2, r²SCAN+rVV10, optB88-vdW and RPBE. TiF3 leaves as fast as its vapour pressure in the model allows at 375 to 400 °C in r²SCAN+rVV10; 325 to 350 °C in optB88-vdW. That rate is an upper bound, and the pressure can be several powers of ten off, so any etching, onset or end of growth there is unsure."}, {"member": "TiI4", "note": "None up to 923 K in rev-vdW-DF2, r²SCAN+rVV10, optB88-vdW and RPBE."}], "agreement": {"margin": 25.0, "all methods": {"on_each_member's_sign": {"agree": 3, "disagree": 0}, "on_each_pair's_order": {"agree": 3, "disagree": 0}}, "optB88-vdW against rev-vdW-DF2": {"on_each_member's_sign": {"agree": 3, "disagree": 0}, "on_each_pair's_order": {"agree": 3, "disagree": 0}, "mean_difference": 0.0, "mean_absolute_difference_as_percent_of_the_mean_size": 9.8, "mean_absolute_difference_in_changes_between_members_as_percent_of_their_mean_size": 57.1}, "r²SCAN+rVV10 against rev-vdW-DF2": {"on_each_member's_sign": {"agree": 2, "disagree": 0}, "on_each_pair's_order": {"agree": 1, "disagree": 0}, "mean_difference": 50.0, "mean_absolute_difference_as_percent_of_the_mean_size": 8.7, "mean_absolute_difference_in_changes_between_members_as_percent_of_their_mean_size": 0.0}}}, {"quantity": "the lowest temperature at which one dose of the precursor by itself leaves a C atom a nm² in broken ligands, in K", "methods_and_checks": ["Our own mean-field simulations of thermal ALD on one face of the film, every 25 °C from 50 to 650 °C, with rate constants from plane-wave DFT: rev-vdW-DF2's structures and vibrations, and each functional's single points. The model has only the film's own surface and buries free carbon only where a quantity says so, so it can miss the decomposition that ends a real window. It assumes that by-products never return, so that an uphill cycle can run, that a dose of Si or B limits itself, and that just one layer of a compound film can react in a cycle, and mixes freely. It also assumes that H and a co-reactant's own species don't crowd the precursor's, though in DFT's layers they do. Many windows rest on that, so a note gives rev-vdW-DF2's value with shared crowding where it differs. Each cycle has its own list of steps, whose choice can change a carbon-bearing precursor's growth hundreds of times, and decide whether there is any. A full layer can jam, since a step's products need their whole size in it, which can give a false lack of growth. Growth counts as the film's where it's near its composition, the precursor doesn't go on depositing with its residues, and no one foreign solid stays favoured, with over one atom a nm² of its foreign elements on the face, through all the doses (in unlimited growth, the precursor's) of the last cycle, or of most of the last ones where they swing. One usually is after some dose, so a real film may be impure. Growth doesn't count as self-limited where a longer dose of the precursor, or of a co-reactant with Al or Zn, was found to raise the deposit steeply, to several layers. All four functionals put every checked deposition from a halide, a carbonyl or RuO4 too far uphill, by about half of its enthalpy's mean size, so a lack of growth, or etching, may be false even where they agree. This model missed our pass mark against published processes (70% of each outcome right, and temperatures within 50 K, better than guessing their median and 75% in order). So did an earlier version, whose cases guided its changes. It ran at its own doses, on flat faces, and is fitted to no case, but wasn't built blind to any. Growth counted, self-limited or not, at any temperature that the paper tried, unless one foreign solid stayed favoured. The figures are rev-vdW-DF2's. Its new cases are too few for a pass. Of 6 processes that grew the metal, it grew it in 3, but all of those are just old cases with one more dose. In 6 that grew an oxide or a nitride, it grew no metal, but nothing else either. For 7 precursors, its temperatures of decomposition were a mean 219 K from the published ones (42% of the absolute temperature; +162 K with its sign), or 120 K (23%; +40 K) if their carbon can become graphite, against 85 K for guessing their median. Many of the published ones are only upper bounds, and one is disputed. On the old cases, which are no test of the changes, it grew the metal in 19 of the 24 that did (RPBE in 4, and rev-vdW-DF2 in 2 if every adsorbate crowds every other), and wrongly in 3 of the 11 that didn't. It was off by 78 K (16%; +58 K) in 18 lowest reported temperatures of growth, against 47 K for guessing, and by 267 K (50%; +255 K) in 8 of decomposition, or 126 K (24%; +37 K) with graphite, against 86 K. Temperatures outside 50 to 650 °C count as those ends, and without graphite 9 of the 15 precursors didn't decompose below 650 °C. Most of the processes that grew the metal burn the ligands of Ru, Rh or Ir, and none confirms the model's growth from a chloride, or of a silicide or an aluminide. The model also missed our pass mark on published processes for Co, Cu, Ni, Pt, W and four nitrides, with no silicide or aluminide among them. They were listed beforehand, but the model was then changed after runs on closely related cycles, and a few weren't calculated. In rev-vdW-DF2 it grew the metal in 13 of 15 that did (7 if every adsorbate crowds every other, and 4 in RPBE), though two of those were only a Cu precursor's own decomposition. The count stayed at 13 until more of nitrogen's steps were added, which made it 14, but that came after these results had been seen, so the gain is no test. It grew the metal in just 2 of 12 more that had been set aside as poorer tests. It grew a conducting nitride in 2 of 10 that did, and only from 450 °C. Of 28 that gave an oxide, another nitride or nothing, it wrongly grew the conductor in 11 (4 with that crowding), and nothing in 14. With O₂ or O₃ as the only co-reactant, all 12 processes of Co, Cu, Ni and W really gave oxides, but it gave the metal in 7. It was off by a mean 122 K (23% of the absolute temperature; +89 K with its sign) in 11 lowest reported temperatures of growth, most of all on the nitrides, against 79 K for guessing their median. In 11 temperatures of decomposition, many only bounds and none on Cu or Ni, it was off by 264 K (51%; +264 K), or 135 K (26%; +84 K) with graphite, against 66 K. Those figures count as 650 °C the 2 that didn't grow below that, and the 7 that didn't decompose (1 with graphite)."], "members": [{"member": "Ti(C6H6)2", "note": "None up to 923 K in RPBE. With shared crowding, 648 K. Any metal from the precursor by itself grows at this compound face's rates, though it would soon cover the face, so such growth may be false. The precursor's carbon has no sink in the model's main runs, so any that stays shuts the face, and limits the growth by assumption. A lack of deposition by the precursor alone, or a window's upper end, is therefore no sign that it's stable. In the other limit, if its carbon can also become graphite with no barrier, which may be too easy, the precursor alone first goes on depositing at 400 °C in rev-vdW-DF2.", "rev-vdW-DF2": 623.0, "r²SCAN+rVV10": 673.0, "optB88-vdW": 673.0}, {"member": "Ti(CH3)2Cp2", "note": "None up to 923 K in RPBE. Perhaps lower in rev-vdW-DF2, r²SCAN+rVV10 and optB88-vdW. The precursor's carbon has no sink in the model's main runs, so any that stays shuts the face, and limits the growth by assumption. A lack of deposition by the precursor alone, or a window's upper end, is therefore no sign that it's stable. In the other limit, if its carbon can also become graphite with no barrier, which may be too easy, the precursor alone first goes on depositing at 500 °C in rev-vdW-DF2.", "rev-vdW-DF2": 323.0, "r²SCAN+rVV10": 323.0, "optB88-vdW": 323.0}, {"member": "Ti(CH3)Cl3", "note": "None up to 923 K in RPBE. Perhaps lower in rev-vdW-DF2, r²SCAN+rVV10 and optB88-vdW. With shared crowding, 473 K. The precursor's carbon has no sink in the model's main runs, so any that stays shuts the face, and limits the growth by assumption. A lack of deposition by the precursor alone, or a window's upper end, is therefore no sign that it's stable. In optB88-vdW the equations couldn't be integrated at some temperatures up to 400 °C, which count as giving no growth.", "rev-vdW-DF2": 323.0, "r²SCAN+rVV10": 323.0, "optB88-vdW": 323.0}, {"member": "Ti(CH3CH(CH3)O)4", "note": "None up to 923 K in RPBE. Any metal from the precursor by itself grows at this compound face's rates, though it would soon cover the face, so such growth may be false. The precursor's carbon has no sink in the model's main runs, so any that stays shuts the face, and limits the growth by assumption. A lack of deposition by the precursor alone, or a window's upper end, is therefore no sign that it's stable.", "rev-vdW-DF2": 398.0, "r²SCAN+rVV10": 448.0, "optB88-vdW": 448.0}, {"member": "Ti(N(CH3)2)2Cl2", "note": "None up to 923 K in RPBE. Perhaps lower in rev-vdW-DF2, r²SCAN+rVV10 and optB88-vdW. Any metal from the precursor by itself grows at this compound face's rates, though it would soon cover the face, so such growth may be false. The precursor's carbon has no sink in the model's main runs, so any that stays shuts the face, and limits the growth by assumption. A lack of deposition by the precursor alone, or a window's upper end, is therefore no sign that it's stable.", "rev-vdW-DF2": 323.0, "r²SCAN+rVV10": 323.0, "optB88-vdW": 323.0}, {"member": "Ti(N(CH3)2)3Cp", "note": "None up to 923 K in RPBE. Perhaps lower in rev-vdW-DF2, r²SCAN+rVV10 and optB88-vdW. With shared crowding, none. The precursor's carbon has no sink in the model's main runs, so any that stays shuts the face, and limits the growth by assumption. A lack of deposition by the precursor alone, or a window's upper end, is therefore no sign that it's stable. In the other limit, if its carbon can also become graphite with no barrier, which may be too easy, the precursor alone first goes on depositing at 575 °C in rev-vdW-DF2.", "rev-vdW-DF2": 323.0, "r²SCAN+rVV10": 323.0, "optB88-vdW": 323.0}, {"member": "Ti(N(CH3)2)4", "note": "None up to 923 K in RPBE. Perhaps lower in rev-vdW-DF2, r²SCAN+rVV10 and optB88-vdW. The precursor's carbon has no sink in the model's main runs, so any that stays shuts the face, and limits the growth by assumption. A lack of deposition by the precursor alone, or a window's upper end, is therefore no sign that it's stable. In the other limit, if its carbon can also become graphite with no barrier, which may be too easy, the precursor alone first goes on depositing at 600 °C in rev-vdW-DF2.", "rev-vdW-DF2": 323.0, "r²SCAN+rVV10": 323.0, "optB88-vdW": 323.0}, {"member": "TiCpCl3", "note": "None up to 923 K in RPBE. With shared crowding, 798 K. The precursor's carbon has no sink in the model's main runs, so any that stays shuts the face, and limits the growth by assumption. A lack of deposition by the precursor alone, or a window's upper end, is therefore no sign that it's stable. In the other limit, if its carbon can also become graphite with no barrier, which may be too easy, the precursor alone first goes on depositing at 475 °C in rev-vdW-DF2.", "rev-vdW-DF2": 598.0, "r²SCAN+rVV10": 598.0, "optB88-vdW": 573.0}], "agreement": {"margin": 25.0, "all methods": {"on_each_member's_sign": {"agree": 8, "disagree": 0}, "on_each_pair's_order": {"agree": 17, "disagree": 0, "too_close_to_tell": 11}}, "r²SCAN+rVV10 against rev-vdW-DF2": {"on_each_member's_sign": {"agree": 8, "disagree": 0}, "on_each_pair's_order": {"agree": 17, "disagree": 0, "too_close_to_tell": 11}, "mean_difference": 12.5, "mean_absolute_difference_as_percent_of_the_mean_size": 3.1, "mean_absolute_difference_in_changes_between_members_as_percent_of_their_mean_size": 16.2}, "optB88-vdW against rev-vdW-DF2": {"on_each_member's_sign": {"agree": 8, "disagree": 0}, "on_each_pair's_order": {"agree": 17, "disagree": 0, "too_close_to_tell": 11}, "mean_difference": 9.38, "mean_absolute_difference_as_percent_of_the_mean_size": 3.9, "mean_absolute_difference_in_changes_between_members_as_percent_of_their_mean_size": 20.9}}}, {"quantity": "the lowest temperature at which the precursor by itself goes on depositing if its carbon can also become graphite with no barrier, in K", "methods_and_checks": ["Our own mean-field simulations of thermal ALD on one face of the film, every 25 °C from 50 to 650 °C, with rate constants from plane-wave DFT: rev-vdW-DF2's structures and vibrations, and each functional's single points. The model has only the film's own surface and buries free carbon only where a quantity says so, so it can miss the decomposition that ends a real window. It assumes that by-products never return, so that an uphill cycle can run, that a dose of Si or B limits itself, and that just one layer of a compound film can react in a cycle, and mixes freely. It also assumes that H and a co-reactant's own species don't crowd the precursor's, though in DFT's layers they do. Many windows rest on that, so a note gives rev-vdW-DF2's value with shared crowding where it differs. Each cycle has its own list of steps, whose choice can change a carbon-bearing precursor's growth hundreds of times, and decide whether there is any. A full layer can jam, since a step's products need their whole size in it, which can give a false lack of growth. Growth counts as the film's where it's near its composition, the precursor doesn't go on depositing with its residues, and no one foreign solid stays favoured, with over one atom a nm² of its foreign elements on the face, through all the doses (in unlimited growth, the precursor's) of the last cycle, or of most of the last ones where they swing. One usually is after some dose, so a real film may be impure. Growth doesn't count as self-limited where a longer dose of the precursor, or of a co-reactant with Al or Zn, was found to raise the deposit steeply, to several layers. All four functionals put every checked deposition from a halide, a carbonyl or RuO4 too far uphill, by about half of its enthalpy's mean size, so a lack of growth, or etching, may be false even where they agree. This model missed our pass mark against published processes (70% of each outcome right, and temperatures within 50 K, better than guessing their median and 75% in order). So did an earlier version, whose cases guided its changes. It ran at its own doses, on flat faces, and is fitted to no case, but wasn't built blind to any. Growth counted, self-limited or not, at any temperature that the paper tried, unless one foreign solid stayed favoured. The figures are rev-vdW-DF2's. Its new cases are too few for a pass. Of 6 processes that grew the metal, it grew it in 3, but all of those are just old cases with one more dose. In 6 that grew an oxide or a nitride, it grew no metal, but nothing else either. For 7 precursors, its temperatures of decomposition were a mean 219 K from the published ones (42% of the absolute temperature; +162 K with its sign), or 120 K (23%; +40 K) if their carbon can become graphite, against 85 K for guessing their median. Many of the published ones are only upper bounds, and one is disputed. On the old cases, which are no test of the changes, it grew the metal in 19 of the 24 that did (RPBE in 4, and rev-vdW-DF2 in 2 if every adsorbate crowds every other), and wrongly in 3 of the 11 that didn't. It was off by 78 K (16%; +58 K) in 18 lowest reported temperatures of growth, against 47 K for guessing, and by 267 K (50%; +255 K) in 8 of decomposition, or 126 K (24%; +37 K) with graphite, against 86 K. Temperatures outside 50 to 650 °C count as those ends, and without graphite 9 of the 15 precursors didn't decompose below 650 °C. Most of the processes that grew the metal burn the ligands of Ru, Rh or Ir, and none confirms the model's growth from a chloride, or of a silicide or an aluminide. The model also missed our pass mark on published processes for Co, Cu, Ni, Pt, W and four nitrides, with no silicide or aluminide among them. They were listed beforehand, but the model was then changed after runs on closely related cycles, and a few weren't calculated. In rev-vdW-DF2 it grew the metal in 13 of 15 that did (7 if every adsorbate crowds every other, and 4 in RPBE), though two of those were only a Cu precursor's own decomposition. The count stayed at 13 until more of nitrogen's steps were added, which made it 14, but that came after these results had been seen, so the gain is no test. It grew the metal in just 2 of 12 more that had been set aside as poorer tests. It grew a conducting nitride in 2 of 10 that did, and only from 450 °C. Of 28 that gave an oxide, another nitride or nothing, it wrongly grew the conductor in 11 (4 with that crowding), and nothing in 14. With O₂ or O₃ as the only co-reactant, all 12 processes of Co, Cu, Ni and W really gave oxides, but it gave the metal in 7. It was off by a mean 122 K (23% of the absolute temperature; +89 K with its sign) in 11 lowest reported temperatures of growth, most of all on the nitrides, against 79 K for guessing their median. In 11 temperatures of decomposition, many only bounds and none on Cu or Ni, it was off by 264 K (51%; +264 K), or 135 K (26%; +84 K) with graphite, against 66 K. Those figures count as 650 °C the 2 that didn't grow below that, and the 7 that didn't decompose (1 with graphite)."], "members": [{"member": "Ti(C6H6)2", "note": "No temperature can be given in RPBE. Any metal from the precursor by itself grows at this compound face's rates, though it would soon cover the face, so such growth may be false. The precursor's carbon has no sink in the model's main runs, so any that stays shuts the face, and limits the growth by assumption. A lack of deposition by the precursor alone, or a window's upper end, is therefore no sign that it's stable. In the other limit, if its carbon can also become graphite with no barrier, which may be too easy, the precursor alone first goes on depositing at 400 °C in rev-vdW-DF2.", "rev-vdW-DF2": 673.0, "r²SCAN+rVV10": 698.0, "optB88-vdW": 648.0}, {"member": "Ti(CH3)2Cp2", "note": "No temperature can be given in RPBE. With shared crowding, none. The precursor's carbon has no sink in the model's main runs, so any that stays shuts the face, and limits the growth by assumption. A lack of deposition by the precursor alone, or a window's upper end, is therefore no sign that it's stable. In the other limit, if its carbon can also become graphite with no barrier, which may be too easy, the precursor alone first goes on depositing at 500 °C in rev-vdW-DF2.", "rev-vdW-DF2": 773.0, "r²SCAN+rVV10": 798.0, "optB88-vdW": 748.0}, {"member": "Ti(CH3)Cl3", "note": "No temperature can be given in RPBE. With shared crowding, 498 K. The precursor's carbon has no sink in the model's main runs, so any that stays shuts the face, and limits the growth by assumption. A lack of deposition by the precursor alone, or a window's upper end, is therefore no sign that it's stable. In optB88-vdW the equations couldn't be integrated at some temperatures up to 400 °C, which count as giving no growth.", "rev-vdW-DF2": 473.0, "r²SCAN+rVV10": 523.0, "optB88-vdW": 473.0}, {"member": "Ti(CH3CH(CH3)O)4", "note": "No temperature can be given in RPBE. With shared crowding, 498 K. Any metal from the precursor by itself grows at this compound face's rates, though it would soon cover the face, so such growth may be false. The precursor's carbon has no sink in the model's main runs, so any that stays shuts the face, and limits the growth by assumption. A lack of deposition by the precursor alone, or a window's upper end, is therefore no sign that it's stable.", "rev-vdW-DF2": 473.0, "r²SCAN+rVV10": 523.0, "optB88-vdW": 498.0}, {"member": "Ti(N(CH3)2)2Cl2", "note": "No temperature can be given in RPBE. With shared crowding, 798 K. Any metal from the precursor by itself grows at this compound face's rates, though it would soon cover the face, so such growth may be false. The precursor's carbon has no sink in the model's main runs, so any that stays shuts the face, and limits the growth by assumption. A lack of deposition by the precursor alone, or a window's upper end, is therefore no sign that it's stable.", "rev-vdW-DF2": 448.0, "r²SCAN+rVV10": 548.0, "optB88-vdW": 523.0}, {"member": "Ti(N(CH3)2)3Cp", "note": "No temperature can be given in RPBE. With shared crowding, none. The precursor's carbon has no sink in the model's main runs, so any that stays shuts the face, and limits the growth by assumption. A lack of deposition by the precursor alone, or a window's upper end, is therefore no sign that it's stable. In the other limit, if its carbon can also become graphite with no barrier, which may be too easy, the precursor alone first goes on depositing at 575 °C in rev-vdW-DF2.", "rev-vdW-DF2": 848.0, "r²SCAN+rVV10": 923.0, "optB88-vdW": 848.0}, {"member": "Ti(N(CH3)2)4", "note": "No temperature can be given in RPBE. With shared crowding, none. The precursor's carbon has no sink in the model's main runs, so any that stays shuts the face, and limits the growth by assumption. A lack of deposition by the precursor alone, or a window's upper end, is therefore no sign that it's stable. In the other limit, if its carbon can also become graphite with no barrier, which may be too easy, the precursor alone first goes on depositing at 600 °C in rev-vdW-DF2.", "rev-vdW-DF2": 873.0, "r²SCAN+rVV10": 923.0, "optB88-vdW": 898.0}, {"member": "TiCpCl3", "note": "No temperature can be given in RPBE. The precursor's carbon has no sink in the model's main runs, so any that stays shuts the face, and limits the growth by assumption. A lack of deposition by the precursor alone, or a window's upper end, is therefore no sign that it's stable. In the other limit, if its carbon can also become graphite with no barrier, which may be too easy, the precursor alone first goes on depositing at 475 °C in rev-vdW-DF2.", "rev-vdW-DF2": 748.0, "r²SCAN+rVV10": 623.0, "optB88-vdW": 573.0}], "agreement": {"margin": 25.0, "all methods": {"on_each_member's_sign": {"agree": 8, "disagree": 0}, "on_each_pair's_order": {"agree": 22, "disagree": 1, "too_close_to_tell": 5}}, "r²SCAN+rVV10 against rev-vdW-DF2": {"on_each_member's_sign": {"agree": 8, "disagree": 0}, "on_each_pair's_order": {"agree": 22, "disagree": 1, "too_close_to_tell": 5}, "mean_difference": 31.2, "mean_absolute_difference_as_percent_of_the_mean_size": 9.4, "mean_absolute_difference_in_changes_between_members_as_percent_of_their_mean_size": 32.6}, "optB88-vdW against rev-vdW-DF2": {"on_each_member's_sign": {"agree": 8, "disagree": 0}, "on_each_pair's_order": {"agree": 22, "disagree": 1, "too_close_to_tell": 5}, "mean_difference": -12.5, "mean_absolute_difference_as_percent_of_the_mean_size": 6.6, "mean_absolute_difference_in_changes_between_members_as_percent_of_their_mean_size": 36.9}}}, {"quantity": "the width of the film's window of self-limited growth up to 400 °C, in K (25 for each temperature in it)", "methods_and_checks": ["Our own mean-field simulations of thermal ALD on one face of the film, every 25 °C from 50 to 650 °C, with rate constants from plane-wave DFT: rev-vdW-DF2's structures and vibrations, and each functional's single points. The model has only the film's own surface and buries free carbon only where a quantity says so, so it can miss the decomposition that ends a real window. It assumes that by-products never return, so that an uphill cycle can run, that a dose of Si or B limits itself, and that just one layer of a compound film can react in a cycle, and mixes freely. It also assumes that H and a co-reactant's own species don't crowd the precursor's, though in DFT's layers they do. Many windows rest on that, so a note gives rev-vdW-DF2's value with shared crowding where it differs. Each cycle has its own list of steps, whose choice can change a carbon-bearing precursor's growth hundreds of times, and decide whether there is any. A full layer can jam, since a step's products need their whole size in it, which can give a false lack of growth. Growth counts as the film's where it's near its composition, the precursor doesn't go on depositing with its residues, and no one foreign solid stays favoured, with over one atom a nm² of its foreign elements on the face, through all the doses (in unlimited growth, the precursor's) of the last cycle, or of most of the last ones where they swing. One usually is after some dose, so a real film may be impure. Growth doesn't count as self-limited where a longer dose of the precursor, or of a co-reactant with Al or Zn, was found to raise the deposit steeply, to several layers. All four functionals put every checked deposition from a halide, a carbonyl or RuO4 too far uphill, by about half of its enthalpy's mean size, so a lack of growth, or etching, may be false even where they agree. This model missed our pass mark against published processes (70% of each outcome right, and temperatures within 50 K, better than guessing their median and 75% in order). So did an earlier version, whose cases guided its changes. It ran at its own doses, on flat faces, and is fitted to no case, but wasn't built blind to any. Growth counted, self-limited or not, at any temperature that the paper tried, unless one foreign solid stayed favoured. The figures are rev-vdW-DF2's. Its new cases are too few for a pass. Of 6 processes that grew the metal, it grew it in 3, but all of those are just old cases with one more dose. In 6 that grew an oxide or a nitride, it grew no metal, but nothing else either. For 7 precursors, its temperatures of decomposition were a mean 219 K from the published ones (42% of the absolute temperature; +162 K with its sign), or 120 K (23%; +40 K) if their carbon can become graphite, against 85 K for guessing their median. Many of the published ones are only upper bounds, and one is disputed. On the old cases, which are no test of the changes, it grew the metal in 19 of the 24 that did (RPBE in 4, and rev-vdW-DF2 in 2 if every adsorbate crowds every other), and wrongly in 3 of the 11 that didn't. It was off by 78 K (16%; +58 K) in 18 lowest reported temperatures of growth, against 47 K for guessing, and by 267 K (50%; +255 K) in 8 of decomposition, or 126 K (24%; +37 K) with graphite, against 86 K. Temperatures outside 50 to 650 °C count as those ends, and without graphite 9 of the 15 precursors didn't decompose below 650 °C. Most of the processes that grew the metal burn the ligands of Ru, Rh or Ir, and none confirms the model's growth from a chloride, or of a silicide or an aluminide. The model also missed our pass mark on published processes for Co, Cu, Ni, Pt, W and four nitrides, with no silicide or aluminide among them. They were listed beforehand, but the model was then changed after runs on closely related cycles, and a few weren't calculated. In rev-vdW-DF2 it grew the metal in 13 of 15 that did (7 if every adsorbate crowds every other, and 4 in RPBE), though two of those were only a Cu precursor's own decomposition. The count stayed at 13 until more of nitrogen's steps were added, which made it 14, but that came after these results had been seen, so the gain is no test. It grew the metal in just 2 of 12 more that had been set aside as poorer tests. It grew a conducting nitride in 2 of 10 that did, and only from 450 °C. Of 28 that gave an oxide, another nitride or nothing, it wrongly grew the conductor in 11 (4 with that crowding), and nothing in 14. With O₂ or O₃ as the only co-reactant, all 12 processes of Co, Cu, Ni and W really gave oxides, but it gave the metal in 7. It was off by a mean 122 K (23% of the absolute temperature; +89 K with its sign) in 11 lowest reported temperatures of growth, most of all on the nitrides, against 79 K for guessing their median. In 11 temperatures of decomposition, many only bounds and none on Cu or Ni, it was off by 264 K (51%; +264 K), or 135 K (26%; +84 K) with graphite, against 66 K. Those figures count as 650 °C the 2 that didn't grow below that, and the 7 that didn't decompose (1 with graphite)."], "members": [{"member": "Ti(C6H6)2", "note": "Any metal from the precursor by itself grows at this compound face's rates, though it would soon cover the face, so such growth may be false. The precursor's carbon has no sink in the model's main runs, so any that stays shuts the face, and limits the growth by assumption. A lack of deposition by the precursor alone, or a window's upper end, is therefore no sign that it's stable. In the other limit, if its carbon can also become graphite with no barrier, which may be too easy, the precursor alone first goes on depositing at 400 °C in rev-vdW-DF2.", "rev-vdW-DF2": 0.0, "r²SCAN+rVV10": 0.0, "optB88-vdW": 0.0, "RPBE": 0.0}, {"member": "Ti(CH3)2Cp2", "note": "The precursor's carbon has no sink in the model's main runs, so any that stays shuts the face, and limits the growth by assumption. A lack of deposition by the precursor alone, or a window's upper end, is therefore no sign that it's stable. In the other limit, if its carbon can also become graphite with no barrier, which may be too easy, the precursor alone first goes on depositing at 500 °C in rev-vdW-DF2.", "rev-vdW-DF2": 0.0, "r²SCAN+rVV10": 0.0, "optB88-vdW": 0.0, "RPBE": 0.0}, {"member": "Ti(CH3)Cl3", "note": "The precursor's carbon has no sink in the model's main runs, so any that stays shuts the face, and limits the growth by assumption. A lack of deposition by the precursor alone, or a window's upper end, is therefore no sign that it's stable. In optB88-vdW the equations couldn't be integrated at some temperatures up to 400 °C, which count as giving no growth.", "rev-vdW-DF2": 0.0, "r²SCAN+rVV10": 0.0, "optB88-vdW": 0.0, "RPBE": 0.0}, {"member": "Ti(CH3CH(CH3)O)4", "note": "Any metal from the precursor by itself grows at this compound face's rates, though it would soon cover the face, so such growth may be false. The precursor's carbon has no sink in the model's main runs, so any that stays shuts the face, and limits the growth by assumption. A lack of deposition by the precursor alone, or a window's upper end, is therefore no sign that it's stable.", "rev-vdW-DF2": 0.0, "r²SCAN+rVV10": 0.0, "optB88-vdW": 0.0, "RPBE": 0.0}, {"member": "Ti(N(CH3)2)2Cl2", "note": "Any metal from the precursor by itself grows at this compound face's rates, though it would soon cover the face, so such growth may be false. The precursor's carbon has no sink in the model's main runs, so any that stays shuts the face, and limits the growth by assumption. A lack of deposition by the precursor alone, or a window's upper end, is therefore no sign that it's stable.", "rev-vdW-DF2": 0.0, "r²SCAN+rVV10": 0.0, "optB88-vdW": 0.0, "RPBE": 0.0}, {"member": "Ti(N(CH3)2)3Cp", "note": "The precursor's carbon has no sink in the model's main runs, so any that stays shuts the face, and limits the growth by assumption. A lack of deposition by the precursor alone, or a window's upper end, is therefore no sign that it's stable. In the other limit, if its carbon can also become graphite with no barrier, which may be too easy, the precursor alone first goes on depositing at 575 °C in rev-vdW-DF2.", "rev-vdW-DF2": 0.0, "r²SCAN+rVV10": 0.0, "optB88-vdW": 0.0, "RPBE": 0.0}, {"member": "Ti(N(CH3)2)4", "note": "The precursor's carbon has no sink in the model's main runs, so any that stays shuts the face, and limits the growth by assumption. A lack of deposition by the precursor alone, or a window's upper end, is therefore no sign that it's stable. In the other limit, if its carbon can also become graphite with no barrier, which may be too easy, the precursor alone first goes on depositing at 600 °C in rev-vdW-DF2.", "rev-vdW-DF2": 0.0, "r²SCAN+rVV10": 0.0, "optB88-vdW": 0.0, "RPBE": 0.0}, {"member": "TiBr4", "note": "With shared crowding, 75 K. ", "RPBE": 0.0}, {"member": "TiCl4", "note": "With shared crowding, 50 K. ", "RPBE": 0.0}, {"member": "TiCpCl3", "note": "The precursor's carbon has no sink in the model's main runs, so any that stays shuts the face, and limits the growth by assumption. A lack of deposition by the precursor alone, or a window's upper end, is therefore no sign that it's stable. In the other limit, if its carbon can also become graphite with no barrier, which may be too easy, the precursor alone first goes on depositing at 475 °C in rev-vdW-DF2.", "rev-vdW-DF2": 0.0, "r²SCAN+rVV10": 0.0, "optB88-vdW": 0.0, "RPBE": 0.0}, {"member": "TiF4", "note": "With shared crowding, 150 K. TiF3 leaves as fast as its vapour pressure in the model allows at 375 to 450 °C in r²SCAN+rVV10; 325 to 350 °C in optB88-vdW. That rate is an upper bound, and the pressure can be several powers of ten off, so any etching, onset or end of growth there is unsure. In rev-vdW-DF2 at 350 to 400 °C a dose converts or removes nearly all of the main solid in the one layer within reach, so with a deeper reach it might go on.", "RPBE": 0.0}, {"member": "TiI4", "RPBE": 0.0}]}]}